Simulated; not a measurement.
{"material": "Fm-3m HfN(100) on I4₁/amd YVO₄(110)", "family": "metals on semiconductors and insulators", "design": {"substrate": "YVO4", "film": "HfN", "fit": 1}, "method": "One abrupt interface between two stoichiometric slabs in vacuum, at 0 K, with the film strained to the substrate. Indices are on the axes of each space group's standard setting. Each crystal was relaxed beforehand in r²SCAN+rVV10 in VASP. The learned potential PET-MAD ranked its faces and endings, and with D3 chose the arrangement, and but for magnetic metals and some other magnets set the film's thinning and inner displacements and each slab's far face, which DFT holds as they are. r²SCAN+rVV10 in our DFT code (PAW, 480 eV, dipole correction) relaxed up to 6 Å on each side of the interface, and the same atoms of each slab alone, for up to three pairs of endings. The values are those of the pair with the highest work of separation less the cost of its two cuts, which is the potential's less what the bare slabs gain in DFT. Band edges are those of the unstrained bulk crystals in HSE06, plus any spin–orbit shift from r²SCAN in VASP, lined up by the atoms' potentials in each slab's middle, and followed to the interface along any field there.", "check_against_measurements": {"summary": "The barriers were compared with published measurements on 249 pairs, whatever face was measured and with a pair's two barriers related by its measured gap, and were 0.45 eV off for electrons and 0.53 for holes (root mean square), with the largest misses on wide gaps. Their differences between two substrates under one metal beat predicting none, though for electrons only narrowly without the gaps of over 5 eV, but those between two metals on one substrate didn't: they were 0.44 eV off against 0.38, though 70% of those measured at 0.2 eV or more had the right sign. The works were compared with those of 62 pairs, mostly from liquid drops on ceramics or glass and then raised by 28% (the median by which the solid metals' calculated surface energies exceed their liquids' measured surface tensions), and were 0.76 J/m² too high on average, most of all on nitrides, SiC and diamond, and their differences were worse than predicting none (1.04 against 0.54 J/m²). The dipole is unchecked. Where two metals' barriers were calculated to differ by 0.65 eV or more, the measured difference was typically a third of that, so a ranking of metals is the calculation's, and may not hold in real contacts. The 25 electron barriers that were calculated at 0.6 eV or less, with 1.5 eV or more for holes, were 0.5 eV too low on average. About a fifth of the library was added after this comparison: most of its magnets, ordered alloys and semimetals, every crystal of over 24 atoms, and those with Pr, Nd or a noble gas. Eleven electron barriers with those metals, seven of them Cr's, were then 0.77 eV off, or 0.43 without Cr on BN, which was 2.2 eV too low. Three more were stopped unfinished.", "properties": {"electron barrier": {"bar": "missed, with an error in a change of substrate of 0.63 eV, against a bar of 0.40 and 1.31 for predicting no change", "least_change_taken_as_resolved": "0.65 eV"}, "hole barrier": {"bar": "missed, with an error in a change of substrate of 0.80 eV, against a bar of 0.40 and 1.71 for predicting no change", "least_change_taken_as_resolved": "0.8 eV"}}, "failed": {"a barrier's change between two metals on one substrate": "an error of 0.44 eV, against a bar of 0.40 and 0.38 for predicting no change", "work of separation": "an error in a change of 1.04 J/m², against a bar of 0.45 and 0.54 for predicting no change"}}, "known_limit": "Against measurements of liquid metals on crystals with a gap, this method's works of separation did worse than predicting no change. They are those of ideal, clean faces, and can be many times the measured ones, above all on diamond, SiC and nitrides. Our DFT code often warns that a k-mesh, which is shifted off Γ, lacks the crystal's symmetry. For 107 bulk crystals with that warning, the HSE06 gaps were within 0.1 eV of VASP's. Its effect on the slabs is untested.", "warnings": ["Nothing tests how far the two crystals would react in time, or whether this interface could be grown. Other faces, endings or oxygen contents can give very different values."], "caution": "Some of these results are doubtful; see the notes after them.", "substrate": {"formula": "YVO4", "space_group": "I4_1/amd", "lattice_lengths_A": [7.104, 7.104, 6.284], "face": "(110)", "cells_in_the_ending": 1, "outer_planes_before_relaxing": "O₂, YV at 0.9 Å, O₂ at 1.9 Å, O₂ at 2.5 Å", "on_the_relaxed_bare_face": "each element's outermost atom lies at a depth of 0.0 Å for O, 0.9 Å for V and 1.1 Å for Y", "hse06_gap_eV": 4.45, "r2scan_rvv10_gap_without_spin_orbit_coupling_eV": 3.3, "spin_orbit_coupling_included": true, "bare_ionisation_energy_eV": 8.81, "bare_electron_affinity_eV": 4.35}, "film": {"formula": "HfN", "space_group": "Fm-3m", "lattice_lengths_A": [4.514, 4.514, 4.514], "face": "(100)", "cells_in_the_ending": 1, "outer_planes_before_relaxing": "HfN, HfN at 2.3 Å", "on_the_relaxed_bare_face": "each element's outermost atom lies at a depth of 0.0 Å for N and 0.2 Å for Hf", "note": "The lattice lengths are the unstrained crystal's, and the bare levels the strained film's.", "bare_work_function_eV": 2.22}, "fit": "6 cells of HfN(100) on 2 of YVO₄(110), with [011] along [001], in 63.1 Å² and 168 atoms; the film is strained by +4.9% and −1.6% in the plane and −0.4% along its normal", "values": {"electron_barrier_eV": 0.35, "hole_barrier_eV": 4.11, "work_of_separation_J_per_m2": 1.68, "shortest_distance_across_A": 2.05, "interface_dipole_eV": -2.48}, "standard_errors": {"electron_barrier_eV": 0.2, "hole_barrier_eV": 0.2, "interface_dipole_eV": 0.2}, "definitions": {"electron_barrier_eV": "The substrate's conduction edge less the Fermi level.", "hole_barrier_eV": "The Fermi level less the substrate's valence edge.", "work_of_separation_J_per_m2": "The energy to part the interface into two relaxed slabs, with the film still strained.", "shortest_distance_across_A": "The shortest distance between an atom of the substrate and one of the film.", "interface_dipole_eV": "How far joining raises the film's levels against the substrate's, from where a common vacuum level puts them.", "standard_errors": "Rough allowances for tied endings, a field in a slab, charge in r²SCAN's bands or a semimetal's gap on the k-mesh. They aren't statistical, and leave out the method's own error."}, "search": ["the learned potential PET-MAD, with D3's dispersion, relaxed 32 placings, and has a work of separation of 1.60 J/m² for this one", "YVO₄ ends, before relaxing and in one cell of its face, in O₂, YV at 0.9 Å, O₂ at 1.9 Å, O₂ at 2.5 Å", "HfN ends, before relaxing and in one cell of its face, in HfN, HfN at 2.3 Å"], "other_endings": [], "bonding": "shortest distance across 2.05 Å (Hf–O, the film's atom first); contacts within 1.17 times their covalent radii and 0.7 Å of both atoms' shortest: Hf–O 6.3 per nm² at 2.05–2.08 Å", "structure": {"cell_A": [[3.332, 5.327, 0.0], [-8.518, 5.327, 0.0], [0.0, 0.0, 46.08]], "symbols": "O O Y V O O O O Y V O O O O Y V O O O O Y V O O O O Y V O O O O Y V O O O O Y V O O O O Y V O O O O Y V O O O O Y V O O O O Y V O O O O Y V O O O O Y V O O O O Y V O O O O Y V O O O O Y V O O Hf N Hf N Hf N Hf N Hf N Hf N Hf N Hf N Hf N Hf N Hf N Hf N Hf N Hf N Hf N Hf N Hf N Hf N Hf N Hf N Hf N Hf N Hf N Hf N Hf N Hf N Hf N Hf N Hf N Hf N Hf N Hf N Hf N Hf N Hf N Hf N", "substrate_atoms": 96, "positions_from_the_learned_potential_A": [[-3.9, 6.54, 6.54], [-1.27, 4.11, 6.53], [-5.56, 5.33, 7.63], [-1.3, 2.66, 7.4], [-5.32, 7.62, 8.36], [0.13, 3.03, 8.37], [-7.14, 5.75, 9.13], [1.95, 4.91, 9.13], [1.67, 2.66, 9.99], [-0.0, 0.0, 10.04], [-0.2, 1.41, 10.96], [-4.98, 9.24, 10.96], [0.57, 3.91, 11.61], [-5.75, 6.74, 11.61], [-1.3, 2.66, 12.54], [-5.56, 5.33, 12.54], [-1.0, 4.89, 13.47], [-4.19, 5.76, 13.47], [-5.48, 8.43, 14.13], [0.3, 2.23, 14.13], [-0.0, 0.0, 15.05], [1.67, 2.66, 15.05], [1.46, 4.08, 15.98], [-6.64, 6.57, 15.98], [-3.68, 6.57, 16.64], [-1.5, 4.08, 16.64], [-5.56, 5.33, 17.57], [-1.3, 2.66, 17.57], [-5.26, 7.56, 18.49], [0.07, 3.1, 18.49], [-7.15, 5.76, 19.15], [1.96, 4.89, 19.15], [1.67, 2.66, 20.08], [0.0, 0.0, 20.08], [-0.18, 1.42, 21.03], [-5.0, 9.24, 21.03], [0.65, 3.87, 21.74], [-5.83, 6.78, 21.74], [-1.23, 2.66, 22.58], [-5.64, 5.34, 22.61], [-0.9, 4.86, 23.56], [-4.29, 5.81, 23.57], [-5.43, 8.41, 24.52], [0.24, 2.26, 24.54], [-0.0, 0.0, 25.09], [1.67, 2.67, 25.43], [1.47, 4.36, 26.13], [-6.64, 6.31, 26.12], [-1.31, 1.21, 6.54], [-3.87, 9.44, 6.53], [0.37, 5.33, 7.63], [-3.89, 7.99, 7.4], [-2.73, 2.3, 8.36], [-2.46, 8.36, 8.37], [-1.21, 5.75, 9.13], [-3.98, 4.91, 9.13], [-4.26, 2.66, 9.99], [-2.59, 5.33, 10.04], [-2.79, 6.74, 10.96], [-2.39, 3.91, 10.96], [-5.36, 3.91, 11.61], [0.17, 6.74, 11.61], [-3.89, 7.99, 12.54], [0.37, 5.33, 12.54], [-6.92, 4.89, 13.47], [1.74, 5.76, 13.47], [-2.89, 3.1, 14.13], [-2.29, 7.56, 14.13], [-2.59, 5.33, 15.05], [-4.26, 2.66, 15.05], [-4.47, 4.08, 15.98], [-0.72, 6.57, 15.98], [-1.09, 1.24, 16.64], [-4.1, 9.41, 16.64], [0.37, 5.33, 17.57], [-3.89, 7.99, 17.57], [-2.66, 2.23, 18.49], [-2.52, 8.43, 18.49], [-1.23, 5.76, 19.15], [-3.96, 4.89, 19.15], [-4.26, 2.66, 20.08], [-2.59, 5.33, 20.08], [-2.8, 6.74, 21.05], [-2.38, 3.92, 21.04], [-5.4, 3.95, 21.68], [0.21, 6.7, 21.67], [-3.95, 8.0, 22.58], [0.46, 5.32, 22.61], [-7.03, 4.88, 23.51], [1.84, 5.78, 23.52], [-2.89, 3.03, 24.11], [-2.3, 7.63, 24.12], [-2.59, 5.33, 24.8], [-4.26, 2.67, 25.11], [-3.9, 4.09, 26.18], [-1.27, 6.56, 26.18], [-4.0, 6.22, 39.37], [-6.25, 5.77, 39.55], [-6.25, 5.77, 37.22], [-4.0, 6.21, 37.25], [-4.0, 6.22, 34.98], [-6.25, 5.77, 34.98], [-6.25, 5.77, 32.74], [-4.0, 6.21, 32.76], [-4.0, 6.2, 30.5], [-6.25, 5.77, 30.42], [-6.26, 5.8, 28.13], [-4.01, 6.25, 28.23], [-1.16, 4.44, 39.37], [-3.41, 3.99, 39.55], [-3.41, 4.0, 37.22], [-1.16, 4.44, 37.25], [-1.16, 4.44, 34.98], [-3.41, 4.0, 34.98], [-3.42, 4.0, 32.74], [-1.16, 4.44, 32.76], [-1.17, 4.45, 30.5], [-3.41, 3.99, 30.45], [-3.46, 4.01, 28.21], [-1.15, 4.4, 28.23], [-6.84, 7.99, 39.37], [-0.57, 2.22, 39.55], [-0.57, 2.22, 37.22], [-6.84, 7.99, 37.25], [-6.84, 7.99, 34.98], [-0.57, 2.22, 34.98], [-0.58, 2.22, 32.73], [-6.84, 7.99, 32.77], [-6.84, 7.99, 30.54], [-0.58, 2.22, 30.47], [-0.6, 2.23, 28.38], [-6.84, 7.99, 28.34], [-5.66, 3.55, 39.37], [-4.58, 8.43, 39.55], [-4.59, 8.44, 37.22], [-5.66, 3.55, 37.25], [-5.67, 3.55, 34.98], [-4.59, 8.44, 34.98], [-4.59, 8.44, 32.73], [-5.66, 3.55, 32.76], [-5.66, 3.56, 30.51], [-4.58, 8.43, 30.47], [-4.57, 8.42, 28.38], [-2.38, 8.88, 28.29], [-2.83, 1.78, 39.37], [-1.74, 6.66, 39.55], [-1.75, 6.66, 37.22], [-2.83, 1.78, 37.25], [-2.83, 1.78, 34.98], [-1.75, 6.66, 34.98], [-1.75, 6.65, 32.74], [-2.83, 1.77, 32.76], [0.49, 7.09, 30.51], [-1.75, 6.66, 30.45], [-1.71, 6.64, 28.21], [-2.79, 1.77, 28.29], [-8.5, 5.33, 39.37], [1.09, 4.88, 39.55], [1.09, 4.88, 37.22], [-8.5, 5.33, 37.25], [-8.51, 5.33, 34.98], [1.09, 4.88, 34.98], [1.09, 4.89, 32.74], [-8.51, 5.33, 32.75], [-8.51, 5.33, 30.5], [1.09, 4.88, 30.42], [1.1, 4.86, 28.14], [-8.51, 5.33, 28.2]], "relaxed_positions_A": [[-3.9, 6.54, 6.54], [-1.27, 4.11, 6.53], [-5.56, 5.33, 7.63], [-1.3, 2.66, 7.4], [-5.32, 7.62, 8.36], [0.13, 3.03, 8.37], [-7.14, 5.75, 9.13], [1.95, 4.91, 9.13], [1.67, 2.66, 9.99], [-0.0, 0.0, 10.04], [-0.2, 1.41, 10.96], [-4.98, 9.24, 10.96], [0.57, 3.91, 11.61], [-5.75, 6.74, 11.61], [-1.3, 2.66, 12.54], [-5.56, 5.33, 12.54], [-1.0, 4.89, 13.47], [-4.19, 5.76, 13.47], [-5.48, 8.43, 14.13], [0.3, 2.23, 14.13], [0.0, 0.0, 15.05], [1.67, 2.66, 15.05], [1.46, 4.08, 15.98], [-6.64, 6.57, 15.98], [-3.68, 6.57, 16.64], [-1.5, 4.08, 16.64], [-5.56, 5.33, 17.57], [-1.3, 2.66, 17.57], [-5.26, 7.56, 18.49], [0.07, 3.1, 18.49], [-7.15, 5.76, 19.15], [1.96, 4.89, 19.15], [1.67, 2.66, 20.08], [0.0, 0.0, 20.08], [-0.2, 1.42, 21.01], [-4.99, 9.24, 21.01], [0.66, 3.87, 21.71], [-5.84, 6.79, 21.71], [-1.22, 2.67, 22.61], [-5.65, 5.33, 22.58], [-0.88, 4.86, 23.54], [-4.3, 5.8, 23.54], [-5.4, 8.4, 24.55], [0.22, 2.26, 24.55], [0.0, 0.0, 25.09], [1.67, 2.66, 25.42], [1.45, 4.38, 26.1], [-6.63, 6.28, 26.1], [-1.31, 1.21, 6.54], [-3.87, 9.44, 6.53], [0.37, 5.33, 7.63], [-3.89, 7.99, 7.4], [-2.73, 2.3, 8.36], [-2.46, 8.36, 8.37], [-1.21, 5.75, 9.13], [-3.98, 4.91, 9.13], [-4.26, 2.66, 9.99], [-2.59, 5.33, 10.04], [-2.79, 6.74, 10.96], [-2.39, 3.91, 10.96], [-5.36, 3.91, 11.61], [0.17, 6.74, 11.61], [-3.89, 7.99, 12.54], [0.37, 5.33, 12.54], [-6.92, 4.89, 13.47], [1.74, 5.76, 13.47], [-2.89, 3.1, 14.13], [-2.29, 7.56, 14.13], [-2.59, 5.33, 15.05], [-4.26, 2.66, 15.05], [-4.47, 4.08, 15.98], [-0.72, 6.57, 15.98], [-1.09, 1.24, 16.64], [-4.1, 9.41, 16.64], [0.37, 5.33, 17.57], [-3.89, 7.99, 17.57], [-2.66, 2.23, 18.49], [-2.52, 8.43, 18.49], [-1.23, 5.76, 19.15], [-3.96, 4.89, 19.15], [-4.26, 2.66, 20.08], [-2.59, 5.33, 20.08], [-2.81, 6.74, 21.02], [-2.37, 3.92, 21.02], [-5.4, 3.95, 21.63], [0.22, 6.7, 21.63], [-3.96, 7.99, 22.61], [0.47, 5.33, 22.58], [-7.04, 4.87, 23.49], [1.86, 5.79, 23.49], [-2.9, 3.09, 24.03], [-2.29, 7.57, 24.04], [-2.59, 5.33, 24.78], [-4.26, 2.66, 25.06], [-3.84, 4.07, 26.17], [-1.34, 6.59, 26.17], [-4.0, 6.22, 39.34], [-6.25, 5.77, 39.52], [-6.26, 5.77, 37.19], [-4.0, 6.21, 37.22], [-4.0, 6.21, 34.96], [-6.26, 5.77, 34.96], [-6.25, 5.77, 32.7], [-4.0, 6.21, 32.75], [-4.0, 6.2, 30.5], [-6.26, 5.77, 30.39], [-6.26, 5.79, 28.09], [-4.02, 6.24, 28.24], [-1.16, 4.44, 39.34], [-3.41, 3.99, 39.52], [-3.42, 4.0, 37.19], [-1.16, 4.44, 37.22], [-1.16, 4.44, 34.96], [-3.42, 3.99, 34.96], [-3.42, 4.0, 32.69], [-1.17, 4.44, 32.75], [-1.17, 4.46, 30.5], [-3.41, 3.99, 30.42], [-3.45, 4.01, 28.19], [-1.15, 4.41, 28.24], [-6.84, 7.99, 39.34], [-0.57, 2.22, 39.52], [-0.58, 2.22, 37.19], [-6.84, 7.99, 37.22], [-6.84, 7.99, 34.96], [-0.58, 2.22, 34.96], [-0.57, 2.22, 32.68], [-6.84, 7.99, 32.76], [-6.84, 7.99, 30.51], [-0.59, 2.22, 30.42], [-0.6, 2.23, 28.34], [-6.84, 7.99, 28.32], [-5.67, 3.55, 39.34], [-4.59, 8.43, 39.52], [-4.59, 8.44, 37.19], [-5.67, 3.55, 37.22], [-5.67, 3.55, 34.96], [-4.59, 8.43, 34.96], [-4.6, 8.44, 32.68], [-5.67, 3.55, 32.75], [-5.66, 3.56, 30.5], [-4.58, 8.43, 30.42], [-4.57, 8.42, 28.34], [-2.38, 8.89, 28.28], [-2.83, 1.78, 39.34], [-1.75, 6.66, 39.52], [-1.75, 6.66, 37.19], [-2.83, 1.77, 37.22], [-2.83, 1.78, 34.96], [-1.75, 6.66, 34.96], [-1.75, 6.65, 32.69], [-2.83, 1.78, 32.75], [0.49, 7.09, 30.5], [-1.76, 6.66, 30.42], [-1.72, 6.64, 28.19], [-2.79, 1.76, 28.28], [-8.51, 5.33, 39.34], [1.09, 4.88, 39.52], [1.09, 4.88, 37.19], [-8.51, 5.33, 37.22], [-8.51, 5.33, 34.96], [1.09, 4.88, 34.96], [1.08, 4.88, 32.7], [-8.51, 5.33, 32.74], [-8.51, 5.33, 30.48], [1.09, 4.88, 30.39], [1.09, 4.87, 28.09], [-8.51, 5.33, 28.19]], "largest_force_eV_per_A": 0.06}, "notes_on_the_results": {"warnings": ["The Fermi level has reached r²SCAN's own conduction band, whose carriers hold it back, so the barriers are less sure. The edges are read just behind the relaxed atoms."]}, "run_times": ["structure search with the learned potential PET-MAD and D3 (168 atoms): 255 s on 16 vCPUs (AMD EPYC).", "r²SCAN+rVV10 potentials and edges of a bulk crystal in our DFT code (12 atoms): 9 s on 16 vCPUs (AMD EPYC).", "HSE06 band edges of a bulk crystal in our DFT code (12 atoms): 21 s on 16 vCPUs (Intel Xeon).", "r²SCAN+rVV10 relaxation of a slab in our DFT code, 3 runs (72 to 168 atoms): 134 to 649 s each on 16 vCPUs (AMD EPYC).", "r²SCAN+rVV10 single point of a slab in our DFT code (168 atoms): 384 s on 60 vCPUs (Intel Xeon).", "r²SCAN+rVV10 single point of a slab in our DFT code, 2 runs (72 to 96 atoms): 101 to 118 s each on 16 vCPUs (AMD EPYC)."]}